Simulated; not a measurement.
{"property": "cleavage with guests", "host": "Mo", "host_structure": "bcc", "plane": "(1 0 0)", "guest": "Os on Mo sites", "coverage": "2.52 per nm², which is 1 in 4 of the plane's own cells", "series": ["The cleavage of bcc Mo on (1 0 0), with guests on Mo sites, 1 in 4 cells", "The cleavage of bcc Mo on (1 0 0), with Os on Mo sites"], "definition": "The guests lie in an ordered sheet at the cut. The work of separation is the energy to part the crystal at a cut, per unit area, and so is the sum of the two new faces' energies. The rigid one moves the two sides apart with no atom relaxed, and the traction is its slope with the opening. The relaxed work's change for each guest is the guest's energy on the new face less that in the crystal, which is the segregation energy in Rice and Wang's theory of embrittlement. A negative one weakens the crystal. The number of guests is fixed, as in a fast fracture, and every cell is neutral. The relaxed work takes them from their lowest form in the crystal to their lowest on a face, and the rigid one parts the crystal as it has relaxed around them. The rigid values are those of one cut. The cut one layer further along, or one that leaves the guests on the other half, can be weaker. Other defects of the same atoms in the crystal, such as an interstitial guest beside a vacancy, weren't searched, and may be lower. The z axis is the plane's normal, so a slab's upper face is (1 0 0).", "method": "r²SCAN in VASP 6.6.1 (a patched build), on 40 sites that are 15.8 Å thick, in a cell of 6.30 × 6.30 Å, with about 12.5 Å of vacuum once they're apart. The learned potential PET-MAD ranked the plane's cuts, of which r²SCAN's lowest was taken, and searched the clean faces for a reconstruction in this cell. It then relaxed the guest from the faces' outermost Mo sites, and from each sort of Mo site in the crystal, in 22 relaxations. r²SCAN relaxed the lowest forms, and every value and structure here is DFT's. In the crystal the plane's lattice and the cell's lean were held, and its height relaxed on the coarser mesh, so the traction at no opening isn't quite zero. Moments were tried with the guest in the crystal and on a face. In the guest's relaxations, the host's own atoms were given moments only on a face whose clean form has some. Proposed forms in which a layer peels off, or a whole dense plane of a clean face slides onto other sites, were left out, since in a metastable crystal they begin another phase. The slab's middle, with 8 of its atoms, was held as in the crystal. The rest was relaxed on 18 k-points, and the energy is on 49 k-points, with Methfessel–Paxton smearing of 0.16 eV and, where its faces differ, a dipole correction. A relaxation had that only if the slab has a gap and its two vacuum levels differ by over 1 eV. The closed cell has the same points in the plane, and its cut was opened by lengthening its third vector, with fewer points along that as it opens, which can move the curve's tail by up to 3% of the work. All values are from plane waves to 600 eV and the PAW datasets Mo_sv_GW and Os_sv_GW. Stresses were corrected for the basis's Pulay stress. Moments, parallel on each face, were tried on any d elements among the atoms that lose bonds. A magnetic state is given if it's over 4 meV lower, so where moments are just setting in, a traction can be too high by a few per cent of the peak. PBEsol, RPBE and r²SCAN+rVV10 repeated the key energies, and the traction at r²SCAN's peak, as single points on its structures, strained to their own lattices, but for r²SCAN+rVV10, which is on r²SCAN's. The other functionals had the starting moments of r²SCAN's magnetic states, and tried no others. Bader's charges are from critic2. Neighbours are listed out to 3.33 Å, or to 1.22 times the nearest one's distance if that is more, and gaps are those on the k-mesh. There is no spin–orbit coupling, zero-point motion or temperature.", "known_errors": "On the cases calculated so far, the main method missed its check against published measurements, most of them taken from abstracts or at second hand: against solutes' measured enthalpies of segregation to elements' surfaces, the sign was right in 63 of 69. The size was off by 85% (0.33 eV) at the median of 30, and typically 1.7 times the measured one, and the order was right in 87% of the pairs whose measurements differ by over 30%. In a few tests, a finer k-mesh, a thicker slab or single points in a second code, our DFT code, moved a guest's change in the relaxed work by about 0.01 eV, or under 1% of its cell's work. A harder search of 9 random cases moved none by over 0.01 eV. Those forms are included, but a face, or a guest on a site, may have a lower one too. The changes in the rigid work and the traction depend far more on the guest's form, and on how it lies to the cut: with N in AlN, two equally low forms give the first as 0.0 and −1.0 eV. ", "doubts": ["Some of these results are doubtful; see the notes after them."], "change_in_the_relaxed_work_eV_per_guest": {"r2SCAN": -0.7, "PBEsol": -0.72, "RPBE": -0.72, "r2SCAN+rVV10": -0.68}, "agreement_on_that_change": "The methods agree on the sign. They span 0.04 eV, or 6% of their mean size.", "change_in_the_relaxed_work_percent": {"r2SCAN": -4.1, "PBEsol": -4.1, "RPBE": -4.8, "r2SCAN+rVV10": -3.6}, "change_in_the_rigid_work_eV_per_guest": {"r2SCAN": -0.53, "PBEsol": -0.56, "RPBE": -0.6, "r2SCAN+rVV10": -0.5}, "change_in_the_peak_traction_percent": {"r2SCAN": -2.4, "PBEsol": -1.8, "RPBE": -2.4, "r2SCAN+rVV10": -2.3}, "agreement_on_the_traction's_change": "The methods agree on the sign. They span 0.6 percentage points, or 27% of their mean size.", "relaxed_work_of_separation_J_per_m2": {"with_guests": {"r2SCAN": 6.53, "PBEsol": 6.79, "RPBE": 5.67, "r2SCAN+rVV10": 7.21}, "clean": {"r2SCAN": 6.81, "PBEsol": 7.08, "RPBE": 5.96, "r2SCAN+rVV10": 7.48}}, "peak_traction_GPa": {"with_guests": {"r2SCAN": 41.8, "PBEsol": 41.4, "RPBE": 36.3, "r2SCAN+rVV10": 43.6}, "clean": {"r2SCAN": 42.9, "PBEsol": 42.2, "RPBE": 37.1, "r2SCAN+rVV10": 44.6}}, "cut": {"bonds_broken_in_the_cell": "16 Mo–Mo of 2.73 Å, 8 Mo–Mo of 3.15 Å", "outermost_atoms": "4 Mo on both faces", "gap_between_its_atomic_planes_ang": 1.58}, "perfect_crystal_r2SCAN": {"space_group": "Im-3m (229)", "conventional_cell_to_which_the_indices_refer": {"a_ang": 3.151}, "atoms": [{"element": "Mo", "neighbours_ang": "8 Mo at 2.729, 6 Mo at 3.151", "bader_charge_e": 0.0}]}, "guest_in_the_crystal_r2SCAN": {"distance_from_the_cut's_middle_ang": 0.79, "neighbours_ang": "8 Mo at 2.741, 2 Mo at 3.124, 4 Mo at 3.151", "bader_charge_e": -1.2, "expansion_along_the_normal_on_the_coarser_mesh_ang": -0.01, "that_on_the_finer_mesh_estimated_from_its_remaining_stress_ang": -0.03, "starts_on_the_coarser_mesh": [{"start": "one of the search's", "ended": "as the one given"}], "structure": {"cell_ang": [[6.303, 0.0, 0.0], [0.0, 6.303, 0.0], [0.0, 0.0, 15.746]], "atoms_ang": ["Mo 1.567 -1.567 0.792", "Mo 3.151 -3.151 2.337", "Mo 4.726 -4.726 3.933", "Mo 6.303 -6.303 5.514", "Mo 7.879 -7.879 7.086", "Mo 9.454 -9.454 8.669", "Mo 11.029 -11.029 10.239", "Mo 12.606 -12.606 11.795", "Mo 14.173 -14.173 13.379", "Mo 1.567 1.567 0.792", "Mo 3.151 0.000 2.359", "Mo 4.726 -1.576 3.933", "Mo 6.303 -3.151 5.512", "Mo 7.879 -4.727 7.086", "Mo 9.454 -6.303 8.659", "Mo 11.029 -7.879 10.239", "Mo 12.606 -9.454 11.812", "Mo 14.173 -11.039 13.379", "Mo 15.757 -12.606 14.959", "Mo 4.736 -1.567 0.792", "Mo 6.303 -3.151 2.359", "Mo 7.879 -4.726 3.933", "Mo 9.454 -6.303 5.512", "Mo 11.029 -7.879 7.086", "Mo 12.606 -9.454 8.659", "Mo 14.182 -11.029 10.239", "Mo 15.757 -12.606 11.812", "Mo 17.341 -14.173 13.379", "Mo 18.908 -15.757 14.959", "Mo 4.736 1.567 0.792", "Mo 6.303 0.000 2.376", "Mo 7.879 -1.576 3.933", "Mo 9.454 -3.151 5.502", "Mo 11.029 -4.727 7.086", "Mo 12.606 -6.303 8.657", "Mo 14.182 -7.879 10.239", "Mo 15.757 -9.454 11.835", "Mo 17.341 -11.039 13.379", "Mo 18.908 -12.606 14.959", "Os 15.757 -15.757 14.959"]}}, "guest_on_a_face_r2SCAN": {"face": "upper", "height_over_the_host's_outermost_atom_ang": -0.12, "neighbours_ang": "1 Mo at 2.565, 3 Mo at 2.578, 1 Mo at 2.909, 2 Mo at 3.013, 2 Mo at 3.295", "bader_charge_e": -1.0, "work_function_eV": {"upper_face": 3.94, "lower_face": 3.96}, "starts_on_the_coarser_mesh": [{"start": "one of the search's", "ended": "as the one given"}], "structure": {"cell_ang": [[6.303, 0.0, 0.0], [0.0, 6.303, 0.0], [0.0, 0.0, 26.7]], "atoms_ang": ["Mo 1.746 -1.406 6.365", "Mo 3.143 -3.160 7.793", "Mo 4.730 -4.725 9.409", "Mo 6.306 -6.300 10.962", "Mo 7.879 -7.879 12.553", "Mo 9.454 -9.454 14.128", "Mo 11.031 -11.033 15.731", "Mo 12.605 -12.606 17.258", "Mo 14.171 -14.159 18.915", "Mo 1.404 1.404 6.366", "Mo 3.161 0.010 7.792", "Mo 4.724 -1.579 9.409", "Mo 6.301 -3.149 10.959", "Mo 7.879 -4.727 12.553", "Mo 9.454 -6.303 14.128", "Mo 11.028 -7.881 15.728", "Mo 12.607 -9.450 17.270", "Mo 14.164 -11.047 18.907", "Mo 15.777 -12.468 20.290", "Mo 4.558 -1.745 6.366", "Mo 6.313 -3.142 7.792", "Mo 7.876 -4.729 9.408", "Mo 9.457 -6.304 10.959", "Mo 11.030 -7.879 12.553", "Mo 12.606 -9.454 14.128", "Mo 14.182 -11.030 15.730", "Mo 15.761 -12.605 17.270", "Mo 17.330 -14.184 18.901", "Mo 19.046 -15.737 20.290", "Mo 4.897 1.746 6.365", "Mo 6.294 -0.009 7.796", "Mo 7.881 -1.573 9.409", "Mo 9.453 -3.153 10.958", "Mo 11.030 -4.727 12.553", "Mo 12.606 -6.303 14.128", "Mo 14.179 -7.878 15.731", "Mo 15.756 -9.455 17.261", "Mo 17.355 -11.041 18.915", "Mo 18.770 -12.744 20.285", "Os 15.754 -15.761 20.169"]}}, "clean_slab_r2SCAN": {"work_function_eV": 3.97, "largest_move_from_the_crystal's_sites_ang": 0.27, "gain_over_the_plane's_own_cell_by_reconstructing_J_per_m2": 0.15}, "rigid_opening_with_guests_r2SCAN": {"columns": ["opening_ang", "energy_J_per_m2", "traction_GPa", "largest_moment_muB"], "rows": ["0 | 0.0 | 0.84 | –", "0.25 | 0.391 | 29.0 | –", "0.45 | 1.081 | 38.7 | –", "0.65 | 1.894 | 41.8 | –", "0.9 | 2.923 | 39.7 | –", "1.4 | 4.645 | 28.6 | –", "2.2 | 6.225 | 12.6 | 0.72", "apart | 7.36 | – | 0.72"]}, "rigid_opening_clean_r2SCAN": {"columns": ["opening_ang", "energy_J_per_m2", "traction_GPa", "largest_moment_muB"], "rows": ["0 | 0.0 | -0.46 | –", "0.25 | 0.418 | 31.0 | –", "0.45 | 1.153 | 40.9 | –", "0.65 | 2.0 | 42.9 | –", "0.9 | 3.052 | 40.6 | –", "1.4 | 4.792 | 29.3 | –", "2.2 | 6.391 | 12.4 | 0.62", "apart | 7.573 | – | 0.74"]}, "notes_on_the_results": {"doubts": ["From either of two starts, a single point for PBEsol's value kept under half the moments of the state that it repeats, so it may be another magnetic state's.", "From either of two starts, a single point for RPBE's value kept under half the moments of the state that it repeats, so it may be another magnetic state's.", "r²SCAN gave the host's atoms at the faces moments of up to 0.74 μB, though the crystal isn't a magnet. It tends to overstate metals' magnetism."]}, "run_times": ["r²SCAN relaxation of the crystal, in VASP (1 atoms): 178 s on 16 vCPUs (AMD EPYC).", "a search of cuts and their faces on the learned potential PET-MAD (10 atoms): 68 s on 16 vCPUs (Intel Xeon).", "r²SCAN relaxation of a slab, in VASP (10 atoms): 504 s on 16 vCPUs (AMD EPYC).", "r²SCAN trial of moments, in VASP (10 atoms): 2,384 s on 16 vCPUs (AMD EPYC).", "r²SCAN relaxation of a slab, from a shake, in VASP (10 atoms): 1,091 s on 16 vCPUs (AMD EPYC).", "a search of faces in a wider cell on the learned potential PET-MAD (40 atoms): 252 s on 16 vCPUs (Intel Xeon).", "r²SCAN relaxation of a slab, in VASP, 3 runs (40 atoms): 1,081 to 8,725 s each on 32 vCPUs (AMD EPYC).", "r²SCAN trial of moments, in VASP, 3 runs (40 atoms): 2,566 to 6,161 s each on 32 vCPUs (AMD EPYC).", "r²SCAN relaxation of a slab, from a shake, in VASP (40 atoms): 6,433 s on 32 vCPUs (AMD EPYC).", "a search of a guest's sites on the learned potential PET-MAD (40 atoms): 91 s on 16 vCPUs (AMD EPYC).", "r²SCAN single point of the closed cell, in VASP, 3 runs (40 atoms): 1,000 to 1,833 s each on 32 vCPUs (AMD EPYC).", "r²SCAN single point of a slab, in VASP, 4 runs (40 atoms): 2,601 to 26,087 s each on 32 vCPUs (AMD EPYC, Intel Xeon).", "r²SCAN single point of a partly opened cut, in VASP, 12 runs (40 atoms): 1,356 to 13,221 s each on 32 vCPUs (AMD EPYC, Intel Xeon).", "PBEsol relaxation of the crystal, in VASP (1 atoms): 78 s on 16 vCPUs (AMD EPYC).", "PBEsol single point of the closed cell, in VASP, 2 runs (40 atoms): 855 to 1,171 s each on 32 vCPUs (AMD EPYC, Intel Xeon).", "PBEsol single point of a slab, in VASP, 6 runs (40 atoms): 1,994 to 5,004 s each on 32 vCPUs (AMD EPYC).", "PBEsol single point of a partly opened cut, in VASP, 2 runs (40 atoms): 907 to 1,055 s each on 32 vCPUs (AMD EPYC, Intel Xeon).", "RPBE relaxation of the crystal, in VASP (1 atoms): 36 s on 16 vCPUs (AMD EPYC).", "RPBE single point of the closed cell, in VASP, 2 runs (40 atoms): 942 to 1,388 s each on 32 vCPUs (Intel Xeon).", "RPBE single point of a slab, in VASP, 6 runs (40 atoms): 1,734 to 7,830 s each on 32 vCPUs (AMD EPYC, Intel Xeon).", "RPBE single point of a partly opened cut, in VASP, 2 runs (40 atoms): 847 to 1,227 s each on 32 vCPUs (AMD EPYC, Intel Xeon).", "r²SCAN+rVV10 single point of the closed cell, in VASP, 2 runs (40 atoms): 1,070 to 1,224 s each on 32 vCPUs (AMD EPYC).", "r²SCAN+rVV10 single point of a slab, in VASP, 5 runs (40 atoms): 1,966 to 28,825 s each on 32 vCPUs (AMD EPYC, Intel Xeon).", "r²SCAN+rVV10 single point of a partly opened cut, in VASP, 2 runs (40 atoms): 1,268 to 1,623 s each on 32 vCPUs (AMD EPYC, Intel Xeon).", "r²SCAN relaxation of the crystal with its guest, in VASP (40 atoms): 2,316 s on 32 vCPUs (AMD EPYC)."]}